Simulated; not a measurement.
{"material": "P6₄22 TaSi₂(10-11) on P2/c InNbO₄(010)", "family": "metals on semiconductors and insulators", "design": {"substrate": "InNbO4", "film": "TaSi2", "fit": 1}, "method": "One abrupt interface between two stoichiometric slabs in vacuum, at 0 K, with the film strained to the substrate. Indices are on the axes of each space group's standard setting. Each crystal was relaxed beforehand in r²SCAN+rVV10 in VASP. The learned potential PET-MAD ranked its faces and endings, and with D3 chose the arrangement, and but for magnetic metals and some other magnets set the film's thinning and inner displacements and each slab's far face, which DFT holds as they are. r²SCAN+rVV10 in our DFT code (PAW, 480 eV, dipole correction) relaxed up to 6 Å on each side of the interface, and the same atoms of each slab alone, for up to three pairs of endings. The values are those of the pair with the highest work of separation less the cost of its two cuts, which is the potential's less what the bare slabs gain in DFT. Band edges are those of the unstrained bulk crystals in HSE06, plus any spin–orbit shift from r²SCAN in VASP, lined up by the atoms' potentials in each slab's middle, and followed to the interface along any field there.", "check_against_measurements": {"summary": "The barriers were compared with published measurements on 249 pairs, whatever face was measured and with a pair's two barriers related by its measured gap, and were 0.45 eV off for electrons and 0.53 for holes (root mean square), with the largest misses on wide gaps. Their differences between two substrates under one metal beat predicting none, though for electrons only narrowly without the gaps of over 5 eV, but those between two metals on one substrate didn't: they were 0.44 eV off against 0.38, though 70% of those measured at 0.2 eV or more had the right sign. The works were compared with those of 62 pairs, mostly from liquid drops on ceramics or glass and then raised by 28% (the median by which the solid metals' calculated surface energies exceed their liquids' measured surface tensions), and were 0.76 J/m² too high on average, most of all on nitrides, SiC and diamond, and their differences were worse than predicting none (1.04 against 0.54 J/m²). The dipole is unchecked. Where two metals' barriers were calculated to differ by 0.65 eV or more, the measured difference was typically a third of that, so a ranking of metals is the calculation's, and may not hold in real contacts. The 25 electron barriers that were calculated at 0.6 eV or less, with 1.5 eV or more for holes, were 0.5 eV too low on average. About a fifth of the library was added after this comparison: most of its magnets, ordered alloys and semimetals, every crystal of over 24 atoms, and those with Pr, Nd or a noble gas. Eleven electron barriers with those metals, seven of them Cr's, were then 0.77 eV off, or 0.43 without Cr on BN, which was 2.2 eV too low. Three more were stopped unfinished.", "properties": {"electron barrier": {"bar": "missed, with an error in a change of substrate of 0.63 eV, against a bar of 0.40 and 1.31 for predicting no change", "least_change_taken_as_resolved": "0.65 eV"}, "hole barrier": {"bar": "missed, with an error in a change of substrate of 0.80 eV, against a bar of 0.40 and 1.71 for predicting no change", "least_change_taken_as_resolved": "0.8 eV"}}, "failed": {"a barrier's change between two metals on one substrate": "an error of 0.44 eV, against a bar of 0.40 and 0.38 for predicting no change", "work of separation": "an error in a change of 1.04 J/m², against a bar of 0.45 and 0.54 for predicting no change"}}, "warnings": ["Nothing tests whether the two crystals would react, or whether this interface could be grown. Other faces, endings or oxygen contents can give very different values."], "caution": "Some of these results are doubtful; see the notes after them.", "substrate": {"formula": "InNbO4", "space_group": "P2/c", "lattice_lengths_A": [4.849, 5.783, 5.146], "face": "(010)", "cells_in_the_ending": 1, "outer_planes_before_relaxing": "O₂, In at 0.4 Å, Nb at 1.2 Å, O₂ at 1.6 Å", "hse06_gap_eV": 4.87, "r2scan_rvv10_gap_without_spin_orbit_coupling_eV": 3.82, "spin_orbit_coupling_included": true, "bare_ionisation_energy_eV": 8.01, "bare_electron_affinity_eV": 3.14}, "film": {"formula": "TaSi2", "space_group": "P6_422", "lattice_lengths_A": [4.767, 4.767, 6.553], "face": "(10-11)", "cells_in_the_ending": 1, "outer_planes_before_relaxing": "Si, TaSi at 0.5 Å, Ta at 1.1 Å, TaSi at 1.7 Å", "note": "The lattice lengths are the unstrained crystal's, and the bare levels the strained film's.", "bare_work_function_eV": 4.63}, "fit": "2 cells of TaSi₂(10-11) on 3 of InNbO₄(010), with [1-210] along [100], in 74.9 Å² and 216 atoms; the film is strained by +2.1% and −0.7% in the plane and −0.1% along its normal", "values": {"electron_barrier_eV": 0.78, "hole_barrier_eV": 4.09, "work_of_separation_J_per_m2": 1.71, "shortest_distance_across_A": 1.7, "interface_dipole_eV": 0.71}, "standard_errors": {}, "definitions": {"electron_barrier_eV": "The substrate's conduction edge less the Fermi level.", "hole_barrier_eV": "The Fermi level less the substrate's valence edge.", "work_of_separation_J_per_m2": "The energy to part the interface into two relaxed slabs, with the film still strained.", "shortest_distance_across_A": "The shortest distance between an atom of the substrate and one of the film.", "interface_dipole_eV": "How far joining raises the film's levels against the substrate's, from where a common vacuum level puts them."}, "search": ["the learned potential PET-MAD, with D3's dispersion, relaxed 30 placings of 3 pairs of endings, and has a work of separation of 1.88 J/m² for this one", "InNbO₄ ends, before relaxing and in one cell of its face, in O₂, In at 0.4 Å, Nb at 1.2 Å, O₂ at 1.6 Å", "TaSi₂ ends, before relaxing and in one cell of its face, in Si, TaSi at 0.5 Å, Ta at 1.1 Å, TaSi at 1.7 Å", "TaSi₂ is chiral, and the search may have laid it in either hand"], "other_endings": ["in the same DFT with TaSi₂ ending in Si, Si at 0.7 Å, TaSi at 1.2 Å, Ta at 1.8 Å, which ranks 0.35 J/m² behind: electron barrier 0.57 eV, hole barrier 4.30 eV, dipole +1.00 eV and work of separation 1.28 J/m² (its joined cell's furthest atom, of O, moved 0.88 Å)", "in the same DFT with TaSi₂ ending in Si₂, Si at 0.7 Å, TaSi at 1.2 Å, Ta at 1.8 Å, which ranks 0.48 J/m² behind: electron barrier 1.09 eV, hole barrier 3.78 eV, dipole +0.90 eV and work of separation 1.29 J/m² (its joined cell's furthest atom, of Si, moved 1.50 Å; less sure, for a rearranged joined cell)"], "bonding": "shortest distance across 1.70 Å (Si–O, the film's atom first); contacts within 1.17 times their covalent radii and 0.7 Å of both atoms' shortest: Si–O 2.7 per nm² at 1.70–1.72 Å, Ta–O 4.0 per nm² at 2.01–2.13 Å, Ta–In 2.7 per nm² at 2.96–3.26 Å", "structure": {"cell_A": [[4.849, 0.0, 0.0], [0.276, 15.436, 0.0], [0.0, 0.0, 50.4]], "symbols": "O O In Nb O O O O Nb In O O O O In Nb O O O O Nb In O O O O In Nb O O O O Nb In O O O O In Nb O O O O Nb In O O O O In Nb O O O O Nb In O O O O In Nb O O O O Nb In O O O O In Nb O O O O Nb In O O O O In Nb O O O O Nb In O O O O In Nb O O O O Nb In O O O O In Nb O O O O Nb In O O O O In Nb O O O O Nb In O O O O In Nb O O O O Nb In O O Si Si Si Si Ta Ta Ta Si Si Si Si Si Si Ta Ta Ta Si Si Si Si Si Si Ta Ta Ta Si Si Si Si Si Si Ta Ta Ta Si Si Si Si Si Si Ta Ta Ta Si Si Si Si Si Si Ta Ta Ta Si Si Si Si Si Si Ta Ta Ta Si Si Si Si Si Si Ta Ta Ta Si Si", "substrate_atoms": 144, "positions_from_the_learned_potential_A": [[1.3, 2.28, 6.93], [3.59, 0.3, 6.93], [4.91, 3.87, 7.51], [2.44, 1.29, 8.02], [1.45, 4.9, 8.59], [3.53, 2.83, 8.59], [3.49, 0.29, 9.73], [1.41, 2.29, 9.73], [2.49, 3.86, 10.22], [0.02, 1.29, 10.96], [3.74, 3.07, 11.37], [1.25, 4.65, 11.37], [1.2, 2.07, 12.71], [3.69, 0.51, 12.71], [4.92, 3.86, 13.08], [2.45, 1.29, 13.89], [1.47, 4.83, 14.33], [3.52, 2.89, 14.33], [3.48, 0.31, 15.51], [1.42, 2.26, 15.51], [2.49, 3.86, 15.95], [4.87, 1.29, 16.76], [3.74, 3.08, 17.13], [1.25, 4.64, 17.13], [1.2, 2.07, 18.49], [3.69, 0.51, 18.49], [4.92, 3.86, 18.86], [2.45, 1.29, 19.67], [1.47, 4.83, 20.12], [3.52, 2.89, 20.12], [3.48, 0.31, 21.29], [1.42, 2.26, 21.29], [2.49, 3.86, 21.74], [4.87, 1.29, 22.54], [3.74, 3.08, 22.92], [1.25, 4.64, 22.92], [1.14, 2.03, 24.32], [3.64, 0.5, 24.27], [4.89, 3.84, 24.59], [2.44, 1.28, 25.46], [1.25, 4.98, 25.91], [3.38, 2.94, 25.84], [3.53, 0.35, 27.02], [1.27, 2.24, 27.14], [2.35, 3.8, 27.47], [4.67, 1.34, 28.57], [3.58, 3.22, 28.62], [1.32, 4.9, 28.77], [1.39, 7.43, 6.93], [3.68, 5.45, 6.93], [5.01, 9.01, 7.51], [2.53, 6.44, 8.02], [1.54, 10.04, 8.59], [3.62, 7.97, 8.59], [3.58, 5.43, 9.73], [1.5, 7.44, 9.73], [2.59, 9.01, 10.22], [0.12, 6.43, 10.96], [3.83, 8.22, 11.37], [1.34, 9.79, 11.37], [1.3, 7.21, 12.71], [3.78, 5.65, 12.71], [5.01, 9.0, 13.08], [2.54, 6.43, 13.89], [1.56, 9.98, 14.33], [3.61, 8.03, 14.33], [3.57, 5.46, 15.51], [1.51, 7.4, 15.51], [2.59, 9.0, 15.95], [4.96, 6.43, 16.76], [3.83, 8.23, 17.13], [1.34, 9.78, 17.13], [1.3, 7.21, 18.49], [3.78, 5.65, 18.49], [5.01, 9.0, 18.86], [2.54, 6.43, 19.67], [1.56, 9.98, 20.12], [3.61, 8.03, 20.12], [3.57, 5.46, 21.29], [1.51, 7.4, 21.29], [2.59, 9.0, 21.74], [4.96, 6.43, 22.54], [3.83, 8.23, 22.92], [1.34, 9.78, 22.92], [1.31, 7.25, 24.21], [3.77, 5.63, 24.21], [0.21, 9.03, 24.61], [2.55, 6.44, 25.34], [1.62, 9.94, 26.02], [3.78, 7.96, 25.91], [3.43, 5.4, 26.91], [1.65, 7.45, 26.92], [2.75, 8.99, 27.49], [0.18, 6.3, 27.67], [4.18, 8.05, 28.57], [1.89, 9.07, 29.12], [1.48, 12.57, 6.93], [3.77, 10.59, 6.93], [5.1, 14.16, 7.51], [2.63, 11.58, 8.02], [1.63, 15.19, 8.59], [3.72, 13.12, 8.59], [3.67, 10.58, 9.73], [1.59, 12.58, 9.73], [2.68, 14.15, 10.22], [0.21, 11.58, 10.96], [3.92, 13.36, 11.37], [1.43, 14.94, 11.37], [1.39, 12.36, 12.71], [3.87, 10.8, 12.71], [5.1, 14.15, 13.08], [2.63, 11.58, 13.89], [1.65, 15.12, 14.33], [3.71, 13.18, 14.33], [3.66, 10.6, 15.51], [1.6, 12.55, 15.51], [2.68, 14.15, 15.95], [5.06, 11.58, 16.76], [3.92, 13.37, 17.13], [1.43, 14.93, 17.13], [1.39, 12.36, 18.49], [3.87, 10.8, 18.49], [5.1, 14.15, 18.86], [2.63, 11.58, 19.67], [1.65, 15.12, 20.12], [3.71, 13.18, 20.12], [3.66, 10.6, 21.29], [1.6, 12.55, 21.29], [2.68, 14.15, 21.74], [5.06, 11.58, 22.54], [3.92, 13.37, 22.92], [1.43, 14.93, 22.92], [1.42, 12.33, 24.35], [3.9, 10.8, 24.38], [0.26, 14.16, 24.57], [2.64, 11.57, 25.54], [1.63, 15.07, 25.9], [3.77, 13.19, 25.9], [3.74, 10.64, 27.29], [1.62, 12.54, 27.17], [2.73, 14.14, 27.36], [0.38, 11.49, 28.75], [3.8, 13.37, 28.79], [1.77, 15.17, 28.71], [3.21, 10.58, 43.33], [4.03, 12.84, 43.47], [4.26, 8.11, 42.82], [0.95, 12.74, 42.01], [0.8, 10.21, 42.22], [1.93, 7.24, 41.72], [3.26, 12.02, 40.99], [3.22, 9.44, 41.03], [4.4, 6.61, 40.62], [0.72, 8.75, 39.96], [0.76, 11.28, 39.86], [4.52, 13.51, 39.31], [3.32, 10.59, 38.75], [3.2, 7.98, 38.77], [2.08, 12.8, 38.2], [0.82, 9.86, 37.61], [0.82, 7.27, 37.59], [4.49, 12.1, 37.1], [3.11, 6.57, 36.48], [3.17, 9.11, 36.42], [2.05, 11.31, 35.82], [0.85, 8.41, 35.31], [3.29, 13.53, 35.34], [4.47, 10.6, 34.74], [3.2, 7.69, 34.08], [0.91, 12.8, 34.14], [2.01, 9.9, 33.61], [3.2, 12.1, 33.07], [0.71, 6.93, 32.95], [4.44, 9.13, 32.23], [1.0, 13.94, 31.79], [0.79, 11.41, 31.84], [1.96, 8.45, 31.19], [3.47, 13.23, 30.75], [3.14, 10.73, 30.92], [4.45, 7.64, 30.2], [0.65, 2.86, 43.33], [1.47, 5.12, 43.47], [1.7, 0.39, 42.82], [3.24, 5.02, 42.01], [3.09, 2.49, 42.22], [4.5, 14.96, 41.72], [0.69, 4.3, 40.99], [0.66, 1.72, 41.03], [2.11, 14.33, 40.62], [3.01, 1.04, 39.96], [3.05, 3.56, 39.86], [1.95, 5.79, 39.31], [0.76, 2.87, 38.75], [0.64, 0.26, 38.77], [4.36, 5.08, 38.2], [3.1, 2.14, 37.61], [3.39, 14.98, 37.59], [1.93, 4.38, 37.1], [0.83, 14.29, 36.48], [0.6, 1.39, 36.42], [4.33, 3.59, 35.82], [3.14, 0.69, 35.35], [0.74, 5.83, 35.32], [1.92, 2.9, 34.76], [0.91, 15.39, 34.13], [3.21, 5.1, 34.13], [4.33, 2.21, 33.67], [0.65, 4.41, 33.07], [3.28, 14.64, 33.03], [1.9, 1.44, 32.42], [3.21, 6.19, 31.7], [3.12, 3.64, 31.91], [4.28, 0.7, 31.39], [0.83, 5.39, 30.71], [0.63, 2.87, 30.93], [1.9, 0.03, 30.33]], "relaxed_positions_A": [[1.3, 2.28, 6.93], [3.59, 0.3, 6.93], [4.91, 3.87, 7.51], [2.44, 1.29, 8.02], [1.45, 4.9, 8.59], [3.53, 2.83, 8.59], [3.49, 0.29, 9.73], [1.41, 2.29, 9.73], [2.49, 3.86, 10.22], [0.02, 1.29, 10.96], [3.74, 3.07, 11.37], [1.25, 4.65, 11.37], [1.2, 2.07, 12.71], [3.69, 0.51, 12.71], [4.92, 3.86, 13.08], [2.45, 1.29, 13.89], [1.47, 4.83, 14.33], [3.52, 2.89, 14.33], [3.48, 0.31, 15.51], [1.42, 2.26, 15.51], [2.49, 3.86, 15.95], [4.87, 1.29, 16.76], [3.74, 3.08, 17.13], [1.25, 4.64, 17.13], [1.2, 2.07, 18.49], [3.69, 0.51, 18.49], [4.92, 3.86, 18.86], [2.45, 1.29, 19.67], [1.47, 4.83, 20.12], [3.52, 2.89, 20.12], [3.48, 0.31, 21.29], [1.42, 2.26, 21.29], [2.49, 3.86, 21.74], [4.87, 1.29, 22.54], [3.74, 3.08, 22.92], [1.25, 4.64, 22.92], [1.17, 2.05, 24.29], [3.66, 0.49, 24.25], [4.9, 3.85, 24.63], [2.46, 1.29, 25.46], [1.33, 4.94, 25.9], [3.43, 2.93, 25.84], [3.57, 0.34, 26.99], [1.33, 2.24, 27.15], [2.41, 3.82, 27.48], [4.67, 1.3, 28.56], [3.67, 3.24, 28.61], [1.39, 4.83, 28.78], [1.39, 7.43, 6.93], [3.68, 5.45, 6.93], [5.01, 9.01, 7.51], [2.53, 6.44, 8.02], [1.54, 10.04, 8.59], [3.62, 7.97, 8.59], [3.58, 5.43, 9.73], [1.5, 7.44, 9.73], [2.59, 9.01, 10.22], [0.12, 6.43, 10.96], [3.83, 8.22, 11.37], [1.34, 9.79, 11.37], [1.3, 7.21, 12.71], [3.78, 5.65, 12.71], [5.01, 9.0, 13.08], [2.54, 6.43, 13.89], [1.56, 9.98, 14.33], [3.61, 8.03, 14.33], [3.57, 5.46, 15.51], [1.51, 7.4, 15.51], [2.59, 9.0, 15.95], [4.96, 6.43, 16.76], [3.83, 8.23, 17.13], [1.34, 9.78, 17.13], [1.3, 7.21, 18.49], [3.78, 5.65, 18.49], [5.01, 9.0, 18.86], [2.54, 6.43, 19.67], [1.56, 9.98, 20.12], [3.61, 8.03, 20.12], [3.57, 5.46, 21.29], [1.51, 7.4, 21.29], [2.59, 9.0, 21.74], [4.96, 6.43, 22.54], [3.83, 8.23, 22.92], [1.34, 9.78, 22.92], [1.31, 7.25, 24.21], [3.77, 5.64, 24.2], [0.18, 9.02, 24.65], [2.55, 6.44, 25.38], [1.55, 9.95, 26.0], [3.71, 7.99, 25.93], [3.51, 5.42, 26.92], [1.58, 7.42, 26.95], [2.65, 8.98, 27.55], [0.16, 6.34, 27.9], [4.16, 8.2, 28.62], [1.87, 8.95, 29.21], [1.48, 12.57, 6.93], [3.77, 10.59, 6.93], [5.1, 14.16, 7.51], [2.63, 11.58, 8.02], [1.63, 15.19, 8.59], [3.72, 13.12, 8.59], [3.67, 10.58, 9.73], [1.59, 12.58, 9.73], [2.68, 14.15, 10.22], [0.21, 11.58, 10.96], [3.92, 13.36, 11.37], [1.43, 14.94, 11.37], [1.39, 12.36, 12.71], [3.87, 10.8, 12.71], [5.1, 14.15, 13.08], [2.63, 11.58, 13.89], [1.65, 15.12, 14.33], [3.71, 13.18, 14.33], [3.66, 10.6, 15.51], [1.6, 12.55, 15.51], [2.68, 14.15, 15.95], [5.06, 11.58, 16.76], [3.92, 13.37, 17.13], [1.43, 14.93, 17.13], [1.39, 12.36, 18.49], [3.87, 10.8, 18.49], [5.1, 14.15, 18.86], [2.63, 11.58, 19.67], [1.65, 15.12, 20.12], [3.71, 13.18, 20.12], [3.66, 10.6, 21.29], [1.6, 12.55, 21.29], [2.68, 14.15, 21.74], [5.06, 11.58, 22.54], [3.92, 13.37, 22.92], [1.43, 14.93, 22.92], [1.42, 12.33, 24.3], [3.88, 10.8, 24.34], [0.28, 14.15, 24.62], [2.62, 11.55, 25.54], [1.65, 15.11, 25.9], [3.79, 13.17, 25.9], [3.6, 10.66, 27.25], [1.59, 12.62, 27.05], [2.76, 14.13, 27.35], [0.4, 11.45, 28.66], [3.76, 13.35, 28.79], [1.79, 15.16, 28.71], [3.19, 10.57, 43.41], [4.01, 12.83, 43.55], [4.24, 8.1, 42.9], [0.93, 12.73, 42.08], [0.78, 10.2, 42.29], [1.91, 7.23, 41.8], [3.24, 12.01, 41.07], [3.2, 9.43, 41.1], [4.38, 6.6, 40.7], [0.7, 8.74, 40.04], [0.74, 11.26, 39.94], [4.5, 13.5, 39.39], [3.3, 10.58, 38.83], [3.18, 7.97, 38.85], [2.06, 12.79, 38.28], [0.8, 9.85, 37.69], [0.8, 7.25, 37.67], [4.47, 12.09, 37.17], [3.09, 6.56, 36.55], [3.15, 9.1, 36.5], [2.03, 11.29, 35.9], [0.84, 8.39, 35.38], [3.27, 13.52, 35.39], [4.44, 10.59, 34.81], [3.18, 7.66, 34.13], [0.89, 12.77, 34.16], [1.98, 9.9, 33.69], [3.17, 12.07, 33.13], [0.69, 6.91, 33.0], [4.42, 9.09, 32.28], [0.98, 13.9, 31.76], [0.78, 11.35, 31.9], [1.93, 8.41, 31.27], [3.41, 13.14, 30.76], [3.15, 10.68, 30.95], [4.42, 7.67, 30.23], [0.63, 2.85, 43.41], [1.45, 5.11, 43.55], [1.68, 0.38, 42.9], [3.22, 5.01, 42.08], [3.07, 2.48, 42.29], [4.48, 14.95, 41.8], [0.67, 4.29, 41.07], [0.64, 1.71, 41.1], [2.09, 14.32, 40.7], [2.99, 1.03, 40.04], [3.03, 3.55, 39.94], [1.93, 5.78, 39.39], [0.74, 2.86, 38.83], [0.62, 0.25, 38.85], [4.34, 5.07, 38.28], [3.08, 2.13, 37.69], [3.37, 14.97, 37.67], [1.91, 4.37, 37.17], [0.81, 14.27, 36.55], [0.58, 1.38, 36.5], [4.31, 3.58, 35.9], [3.12, 0.67, 35.4], [0.72, 5.81, 35.37], [1.9, 2.9, 34.82], [0.89, 15.36, 34.18], [3.19, 5.07, 34.15], [4.3, 2.19, 33.73], [0.62, 4.38, 33.11], [3.26, 14.57, 33.04], [1.9, 1.38, 32.44], [3.18, 6.14, 31.66], [3.11, 3.59, 31.95], [4.28, 0.69, 31.43], [0.78, 5.35, 30.71], [0.66, 2.85, 31.01], [1.94, 0.02, 30.33]], "largest_force_eV_per_A": 0.055}, "notes_on_the_results": {"known_limit": "The crystals have begun to react or mix, which the values include, where atoms have lost at least half of their shortest bonds to their own crystal and are bonded to the other: 1 O of InNbO₄ (from In to Ta). Against measurements of liquid metals on crystals with a gap, this method's works of separation did worse than predicting no change. They are those of ideal, clean faces, and can be many times the measured ones, above all on diamond, SiC and nitrides."}, "run_times": ["structure search with the learned potential PET-MAD and D3 (216 atoms): 612 s on 16 vCPUs (AMD EPYC).", "r²SCAN+rVV10 potentials and edges of a bulk crystal in our DFT code (12 atoms): 7 s on 16 vCPUs (AMD EPYC).", "HSE06 band edges of a bulk crystal in our DFT code (12 atoms): 10 s on 16 vCPUs (AMD EPYC).", "r²SCAN+rVV10 relaxation of a slab in our DFT code, 7 runs (72 to 216 atoms): 97 to 1,385 s each on 16 vCPUs (AMD EPYC, Intel Xeon).", "r²SCAN+rVV10 single point of a slab in our DFT code, 3 runs (216 atoms): 199 to 278 s each on 60 vCPUs (AMD EPYC).", "r²SCAN+rVV10 single point of a slab in our DFT code, 4 runs (72 to 144 atoms): 42 to 130 s each on 16 vCPUs (AMD EPYC)."]}